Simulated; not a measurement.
{"title": "Ar dissolved in NbAl₃, between its sites and at its vacancies", "series": ["Ar in intermetallic compounds, at vacancies", "Ar in intermetallic compounds, between the sites", "Light impurities in NbAl₃, at Al vacancies", "Light impurities in NbAl₃, at Nb vacancies", "Light impurities in NbAl₃, between the sites"], "method": "Plane-wave PAW DFT in VASP 6.6.1, in a neutral periodic cell of the ideal crystal, of fixed size, with no spin–orbit coupling. The supercells have no spin, though PBEsol tested the guest's main structures for a moment. The learned potentials PET-OMat-S 1.0 and PET-MAD-S 1.6 proposed structures and shaped the optimiser's steps, and give none of the values. r²SCAN relaxed them with quicker settings: a coarse 2×2×2 k-mesh, a smearing of 0.2 eV, a cutoff of 400 eV, and softer PAW datasets, some with fewer semicore shells. Those also gave the guest's force constants, by central differences with the host held still. Its final energies are single points at 500 eV, with the recommended or harder datasets, on a 5×5×4 mesh in the coarse mesh's density (Harris's energy), extrapolated from a smearing of 0.1 eV to none. For those each structure was given any symmetry that it had within 0.1 Å, and stretched to those datasets' lattice, which was relaxed at 800 eV. r²SCAN+rVV10, PBEsol and RPBE gave single points at those structures on the coarse mesh, stretched to each one's own lattice (for r²SCAN+rVV10 only to first order, by the pressure), and take r²SCAN's correction for the mesh and its force constants. Each relaxed its own gases and elements.", "search": "Each potential relaxed the guest from starts all over the crystal and within 2.8 Å of each vacancy, and shook the lowest forms. Forms with a neighbour of another element in the vacancy, and the guest at that neighbour's site, were also sought. r²SCAN screened the unlike low ones by single points, and relaxed the likeliest. A lower form can be missed, and the guest meets no other defect or guest. Twenty random cases were searched again, harder and from another seed but with the same potentials. They gave no lower interstitial, and one trap that was 0.04 eV lower. ", "definitions": "A solution energy is that of putting one guest atom in the crystal, in the lowest form found, and is positive where that costs energy. It's static unless it has the zero-point energies, of the guest and the gas alone. At a vacancy the guest may take the empty site or lie beside it, and the removed atom joins its own pure element (face-centred cubic Al; body-centred cubic Nb), so those energies are lower in a crystal that is poor in that element, and the sites are not for one equilibrium. A binding energy is that gained when an interstitial guest meets a vacancy that is already there. A solubility is the guests per host atom in equilibrium with 1 bar of each named gas, for an ideal gas and guests that don't meet. Above about −2 it only says how far the guest's activity must fall for the solution to be dilute, and any compound that the guest forms with the host would cap it. Values at a temperature count the guest's own harmonic vibrations and its equivalent places, but not the host's vibrations, expansion, melting or changes of phase, which can be worth a decade or two. A relaxation volume is the defect's swelling of the crystal at a fixed shape: the rise in the cell's pressure times its volume, over the bulk modulus for an even scaling of the perfect crystal. A free crystal's can differ much where the crystal is anisotropic or its atoms shift under pressure, and a small one even in sign. The strain energy is roughly what the even swelling would release, and hasn't been taken off.", "known_errors": "We found no sound measurement for this sort of guest and host, so these values are unchecked. In tests, a still finer mesh moved solution and binding energies by up to 0.07 eV (6%) in eight cases, harder datasets at 600 eV by up to 0.04 eV (1%) in six, and a self-consistent density moved five solution energies by up to 0.03 eV (1%). Seventeen metals' vacancies were within 3% of a second program's. The fine mesh's own correction can be 0.6 eV (20 to 60%), so the other methods, which borrow it, aren't wholly independent. The cell's size wasn't tested. Relaxation volumes come from the coarse mesh, and were up to 12% off for five interstitials, and probably about 20% for copper's vacancy, though one doubtful test gave 50%.", "doubts": ["Some of these results are doubtful; see the notes after them."], "host": {"name": "NbAl₃", "structure": "TiAl₃ type", "space_group": "I4/mmm (139)", "r²SCAN lattice constants, Å": [3.831, 3.831, 8.57], "r²SCAN bulk modulus, under a uniform stretch with no relaxation, GPa": 137, "supercell": "108 sites, about 12 Å or more from their images", "formation energy, eV per atom": {"r²SCAN": -0.48, "r²SCAN+rVV10": -0.48, "PBEsol": -0.42, "RPBE": -0.42}, "r²SCAN mean Bader charges, e": {"Nb": -0.7, "Al": 0.23}}, "forms": {"as an interstitial": {"solution energy, eV": {"from Ar gas": {"static": {"r²SCAN": 10.61, "r²SCAN+rVV10": 10.48, "PBEsol": 10.03, "RPBE": 10.32}, "with zero-point energies": {"r²SCAN": 10.64, "r²SCAN+rVV10": 10.52, "PBEsol": 10.07, "RPBE": 10.36}}}, "agreement": "r²SCAN, r²SCAN+rVV10, PBEsol and RPBE put the static solution energy from Ar gas from 10.03 to 10.61 eV, a spread of 5% of r²SCAN's value.", "log₁₀ of the solubility in this form": {"under Ar": {"100 °C": {"r²SCAN": -150.0, "r²SCAN+rVV10": -148.3, "PBEsol": -142.2, "RPBE": -146.1}, "400 °C": {"r²SCAN": -85.9, "r²SCAN+rVV10": -85.0, "PBEsol": -81.6, "RPBE": -83.8}, "800 °C": {"r²SCAN": -56.1, "r²SCAN+rVV10": -55.6, "PBEsol": -53.4, "RPBE": -54.8}}}, "r²SCAN's lowest form": {"form": "The guest is on a site of Al, 0.1 Å from its centre. Site with no atom of its own within 0.7 Å: Al (3.9 Å from the guest). An atom of Al (4.1 Å from the guest) lies off the sites, or shares one. An atom of Al (4.1 Å from the guest) lies off the sites, or shares one.", "guest's nearest atoms' distances, Å": {"Nb": [2.79, 2.79, 2.94, 2.94], "Al": [2.9, 2.9, 2.93, 2.93, 2.97, 2.97, 2.97, 2.97]}, "guest's Bader charge, e": -0.32, "guest's Bader volume, Å³": 16.1, "quanta of the guest's vibrations, meV": [17, 19, 28], "relaxation volume, Å³": 32.4, "strain energy of the fixed cell, eV": 0.26, "atoms around the guest (x y z from it, Å)": "Nb -1.91 2.03 0.00; Nb -1.91 -2.03 0.00; Al -1.90 0.00 2.19; Al -1.90 0.00 -2.19; Al 1.83 0.00 2.29; Al 1.83 0.00 -2.29; Nb 2.20 1.95 0.00; Nb 2.20 -1.95 0.00; Al 0.07 2.01 2.19; Al 0.07 -2.01 2.19; Al 0.07 -2.01 -2.19; Al 0.07 2.01 -2.19"}, "other low forms": [{"static energy over that form, eV": {"r²SCAN": 0.14, "r²SCAN+rVV10": 0.15, "PBEsol": 0.14, "RPBE": 0.12}, "in r²SCAN": {"form": "The guest is on a site of Al, 0.05 Å from its centre. Site with no atom of its own within 0.7 Å: Al (5.0 Å from the guest). An atom of Al (4.0 Å from the guest) lies off the sites, or shares one. An atom of Al (6.0 Å from the guest) lies off the sites, or shares one.", "guest's nearest atoms' distances, Å": {"Nb": [2.82, 2.89, 2.89, 2.9], "Al": [2.88, 2.88, 2.93, 2.93, 2.96, 2.96, 2.97, 2.97]}, "guest's Bader charge, e": -0.32, "guest's Bader volume, Å³": 16.1, "quanta of the guest's vibrations, meV": [19, 19, 29], "relaxation volume, Å³": 32.8, "strain energy of the fixed cell, eV": 0.27, "atoms around the guest (x y z from it, Å)": "Nb 2.00 2.00 -0.03; Al 1.99 -0.35 -2.05; Al -0.35 1.99 -2.05; Nb 2.00 -2.08 0.03; Nb -2.08 2.00 0.03; Nb -2.05 -2.05 0.02; Al -0.03 1.95 2.19; Al 1.95 -0.03 2.19; Al -0.03 -2.00 2.18; Al -2.00 -0.03 2.18; Al -0.07 -2.04 -2.15; Al -2.04 -0.07 -2.15"}}]}, "at the Al vacancy": {"site": "Al has 2 kinds of site, and its lowest vacancy found is on the Wyckoff site 2b with or without the guest.", "lone vacancy's formation energy, eV": {"r²SCAN": 2.44, "r²SCAN+rVV10": 2.51, "PBEsol": 2.31, "RPBE": 2.07}, "solution energy, with the making of the vacancy, eV": {"from Ar gas": {"static": {"r²SCAN": 7.67, "r²SCAN+rVV10": 7.53, "PBEsol": 6.94, "RPBE": 7.41}, "with zero-point energies": {"r²SCAN": 7.7, "r²SCAN+rVV10": 7.56, "PBEsol": 6.96, "RPBE": 7.44}}}, "binding energy, eV": {"static": {"r²SCAN": 5.38, "r²SCAN+rVV10": 5.46, "PBEsol": 5.4, "RPBE": 4.98}, "with zero-point energies": {"r²SCAN": 5.38, "r²SCAN+rVV10": 5.47, "PBEsol": 5.41, "RPBE": 4.99}}, "agreement": "r²SCAN, r²SCAN+rVV10, PBEsol and RPBE put the static binding energy from 4.98 to 5.46 eV, a spread of 9% of r²SCAN's value.", "log₁₀ of the vacancies per host atom that would trap half of the guests": {"100 °C": {"r²SCAN": -72.8, "r²SCAN+rVV10": -74.0, "PBEsol": -73.2, "RPBE": -67.5}, "400 °C": {"r²SCAN": -40.4, "r²SCAN+rVV10": -41.1, "PBEsol": -40.6, "RPBE": -37.5}, "800 °C": {"r²SCAN": -25.3, "r²SCAN+rVV10": -25.8, "PBEsol": -25.5, "RPBE": -23.5}}, "in r²SCAN": {"form": "The guest is on a site of Al, 0.0 Å from its centre.", "guest's nearest atoms' distances, Å": {"Nb": [2.84, 2.84, 2.84, 2.84], "Al": [2.95, 2.95, 2.95, 2.95, 2.95, 2.95, 2.95, 2.95]}, "guest's Bader charge, e": -0.32, "guest's Bader volume, Å³": 16.1, "quanta of the guest's vibrations, meV": [15, 15, 26], "relaxation volume, Å³": 12.8, "strain energy of the fixed cell, eV": 0.04, "atoms around the guest (x y z from it, Å)": "Nb 2.01 2.01 0.00; Nb 2.01 -2.01 0.00; Nb -2.01 2.01 0.00; Nb -2.01 -2.01 0.00; Al 1.99 0.00 -2.19; Al 0.00 -1.99 -2.19; Al 0.00 1.99 -2.19; Al -1.99 0.00 -2.19; Al 0.00 1.99 2.19; Al 0.00 -1.99 2.19; Al -1.99 0.00 2.19; Al 1.99 0.00 2.19"}}, "at the Nb vacancy": {"lone vacancy's formation energy, eV": {"r²SCAN": 2.8, "r²SCAN+rVV10": 2.84, "PBEsol": 2.49, "RPBE": 2.37}, "solution energy, with the making of the vacancy, eV": {"from Ar gas": {"static": {"r²SCAN": 8.21, "r²SCAN+rVV10": 8.07, "PBEsol": 7.28, "RPBE": 7.75}, "with zero-point energies": {"r²SCAN": 8.25, "r²SCAN+rVV10": 8.11, "PBEsol": 7.32, "RPBE": 7.79}}}, "binding energy, eV": {"static": {"r²SCAN": 5.19, "r²SCAN+rVV10": 5.26, "PBEsol": 5.24, "RPBE": 4.94}, "with zero-point energies": {"r²SCAN": 5.19, "r²SCAN+rVV10": 5.25, "PBEsol": 5.24, "RPBE": 4.94}}, "agreement": "r²SCAN, r²SCAN+rVV10, PBEsol and RPBE put the static binding energy from 4.94 to 5.26 eV, a spread of 6% of r²SCAN's value.", "log₁₀ of the vacancies per host atom that would trap half of the guests": {"100 °C": {"r²SCAN": -70.3, "r²SCAN+rVV10": -71.2, "PBEsol": -71.0, "RPBE": -66.9}, "400 °C": {"r²SCAN": -39.0, "r²SCAN+rVV10": -39.5, "PBEsol": -39.4, "RPBE": -37.1}, "800 °C": {"r²SCAN": -24.4, "r²SCAN+rVV10": -24.7, "PBEsol": -24.6, "RPBE": -23.2}}, "in r²SCAN": {"form": "The guest is on a site of Nb, 0.65 Å from its centre.", "guest's nearest atoms' distances, Å": {"Al": [2.7, 2.7, 2.7, 2.7, 2.84, 2.84, 2.84, 2.84, 3.4, 3.4, 3.4, 3.4]}, "guest's Bader charge, e": -0.39, "guest's Bader volume, Å³": 17.4, "quanta of the guest's vibrations, meV": [19, 26, 26], "relaxation volume, Å³": 15.6, "strain energy of the fixed cell, eV": 0.06, "atoms around the guest (x y z from it, Å)": "Al 0.00 -2.19 -1.58; Al 0.00 2.19 -1.58; Al -2.19 0.00 -1.58; Al 2.19 0.00 -1.58; Al -1.95 -1.95 0.68; Al -1.95 1.95 0.68; Al 1.95 -1.95 0.68; Al 1.95 1.95 0.68; Al -1.95 0.00 2.79; Al 1.95 0.00 2.79; Al 0.00 -1.95 2.79; Al 0.00 1.95 2.79"}}}, "notes_on_the_results": {"doubts": ["In the lowest interstitial at least one of the host's atoms has left its own site, which may take a high barrier. The values assume that such an atom stays near, though it may go off altogether and leave the guest with a vacancy. By the quicker settings, the guest in the undisturbed crystal lies about 0.5 eV higher, and would have a higher solution energy, a stronger binding to vacancies and perhaps a lower barrier, by up to that much.", "The fixed cell holds 0.26 eV of strain with the lowest interstitial, and in a larger one its energy would probably be lower by half of that or more."]}, "run_times": ["a perfect crystal, relaxed in r²SCAN in VASP, 4 runs (1 to 4 atoms): 50 to 892 s each on 32 vCPUs (AMD EPYC).", "a perfect crystal, relaxed in PBEsol in VASP, 3 runs (1 to 4 atoms): 27 to 309 s each on 32 vCPUs (AMD EPYC).", "a perfect crystal, relaxed in RPBE in VASP, 3 runs (1 to 4 atoms): 27 to 471 s each on 32 vCPUs (AMD EPYC, Intel Xeon).", "a perfect crystal, relaxed in r²SCAN+rVV10 in VASP, 3 runs (1 to 4 atoms): 52 to 593 s each on 32 vCPUs (AMD EPYC).", "a reference gas, relaxed in r²SCAN in VASP, with its vibrations (1 atoms): 55 s on 16 vCPUs (AMD EPYC).", "a reference gas, relaxed in PBEsol in VASP, with its vibrations (1 atoms): 25 s on 16 vCPUs (Intel Xeon).", "a reference gas, relaxed in RPBE in VASP, with its vibrations (1 atoms): 31 s on 16 vCPUs (AMD EPYC).", "a reference gas, relaxed in r²SCAN+rVV10 in VASP, with its vibrations (1 atoms): 80 s on 16 vCPUs (Intel Xeon).", "single points in r²SCAN and r²SCAN+rVV10 in VASP, with Bader charges by critic2, and r²SCAN's levels on the fine mesh, 13 runs (107 to 109 atoms): 1,783 to 9,027 s each on 32 vCPUs (AMD EPYC, Intel Xeon).", "a PBEsol single point in VASP, on the coarse mesh, 13 runs (107 to 109 atoms): 289 to 874 s each on 16 vCPUs (AMD EPYC, Intel Xeon).", "a RPBE single point in VASP, on the coarse mesh, 13 runs (107 to 109 atoms): 448 to 849 s each on 16 vCPUs (AMD EPYC, Intel Xeon).", "a search for forms and paths with the learned potential PET-OMat-S 1.0, which only proposes structures (109 atoms): 1,263 s on 8 vCPUs (AMD EPYC).", "a search for forms and paths with the learned potential PET-MAD-S 1.6, which only proposes structures (109 atoms): 981 s on 8 vCPUs (AMD EPYC).", "the choice of the next runs, with any further paths from the learned potential PET-OMat-S 1.0, 12 runs: 2 to 266 s each on 4 vCPUs (AMD EPYC, Intel Xeon).", "a r²SCAN single point in VASP, to screen a proposed structure, 57 runs (107 to 109 atoms): 411 to 2,040 s each on 16 vCPUs (AMD EPYC, Intel Xeon).", "a r²SCAN relaxation in VASP, with the guest's force constants, 12 runs (108 to 109 atoms): 1,328 to 6,607 s each on 32 vCPUs (AMD EPYC, Intel Xeon).", "a r²SCAN search for a saddle in VASP, with the guest's force constants and a descent to its ends, 9 runs (109 atoms): 1,625 to 10,161 s each on 32 vCPUs (AMD EPYC, Intel Xeon).", "a r²SCAN search for a saddle in VASP, from an elastic band, with the guest's force constants and a descent to its ends, 2 runs (109 atoms): 5,721 to 24,770 s each on 32 vCPUs (AMD EPYC).", "PBEsol single points in VASP, with and without spin, 4 runs (108 to 109 atoms): 990 to 1,252 s each on 16 vCPUs (AMD EPYC, Intel Xeon).", "a search for single sites' forms with the learned potential PET-MAD-S 1.6, which only proposes structures, 2 runs (107 atoms): 282 to 383 s each on 4 vCPUs (Intel Xeon).", "a search for single sites' forms with the learned potential PET-OMat-S 1.0, which only proposes structures, 2 runs (107 atoms): 157 to 212 s each on 4 vCPUs (Intel Xeon).", "a r²SCAN relaxation in VASP, 2 runs (107 atoms): 784 to 1,530 s each on 32 vCPUs (AMD EPYC, Intel Xeon).", "a search for the guest's forms at a vacancy with the learned potential PET-OMat-S 1.0, which only proposes structures, 4 runs (108 atoms): 95 to 188 s each on 8 vCPUs (AMD EPYC, Intel Xeon).", "a search for the guest's forms at a vacancy with the learned potential PET-MAD-S 1.6, which only proposes structures, 2 runs (108 atoms): 270 to 383 s each on 8 vCPUs (AMD EPYC)."]}